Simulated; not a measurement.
{"property": "segregation of a dopant, solute or vacancy to a planar fault", "host": "RhAl", "host_structure": "B2", "fault": "antiphase boundary on (1 1 0), with a shift of 1/2[1 -1 1]", "guest": "Pt on a site of Rh", "series": ["Guests on sites of Rh at the antiphase boundary on (1 1 0), with a shift of 1/2[1 -1 1] in B2 RhAl"], "definition": "A segregation energy is that of the cell with the guest at a site, less that with it at the reference, 11.6 Å from the fault's middle. A negative one means that the fault binds the guest. As the clean fault relaxed, its two sides moved 0.8 Å sideways from the ideal structure's.", "method": "r²SCAN, with plane waves and PAW, in a fixed periodic cell of 132 sites, in which the faults lie 23 Å apart and the guest 8.4 Å from its images. The learned potential PET-MAD, which knows no charge, relaxed 15 starts, with the guest or its neighbours pushed off each site. r²SCAN relaxed every atom, from each ideal site, keeping each start's symmetry. The plane waves faded out smoothly about a cutoff of 570 eV, with Gaussian smearing of 0.2 eV, and energies are taken to zero width. It was relaxed on 3×3×1 k-points, and its energy is on 9×8×2. The DFT code's search for lower electronic states ran on each final structure, on the coarser mesh, and included magnetic ones. PBEsol and RPBE repeated the main sites as single points on r²SCAN's structures, at 360 and 360 eV. The structures were scaled by 0.998 for PBEsol and 1.014 for RPBE, which brings the pure host to that functional's own volume. There is no spin–orbit coupling, and no vibration or temperature. Neighbours are listed out to 3.15 Å, or to 1.22 times the nearest one's distance if that is more.", "known_errors": "These segregation energies haven't been checked against measurements. Wider or longer cells, or denser k-meshes, moved the energies of ten substitutional solutes in nonmagnetic elemental metals by 0.005 eV (5%) on average, and at most by 0.02. Larger cells weren't tried in compounds. A search with three times the starts and no symmetry changed one of 13 cases drawn at random, none of them an interstitial, by over 0.01 eV. That was Ni in TiN, by 0.06, which can leave its site in several directions. A metal's expansion is an estimate, corrected by the finer mesh's stress and a guessed stiffness, and can differ by 0.05 Å from its relaxed structure's.", "segregation_energy_on_the_site_nearest_the_fault's_middle_eV": {"r2SCAN": -0.758, "PBEsol": -0.709, "RPBE": -0.667}, "agreement": "The methods agree on the sign. They span 0.091, or 13% of their mean size.", "sites": [{"height_ang": 1.15, "segregation_energy_eV": {"r2SCAN": -0.758, "PBEsol": -0.709, "RPBE": -0.667}, "r2SCAN": {"without_the_guest": {"neighbours_ang": "2 Al at 2.518, 1 Al at 2.560, 2 Al at 2.568, 2 Al at 2.594, 1 Rh at 2.924, 2 Rh at 2.979, 2 Rh at 2.995, 1 Rh at 3.028", "bader_charge_e": -2.16}, "neighbours_ang": "2 Al at 2.567, 1 Al at 2.584, 2 Al at 2.604, 2 Al at 2.627, 1 Rh at 2.924, 2 Rh at 2.970, 2 Rh at 2.978, 1 Rh at 3.029", "move_off_the_site_ang": 0.02, "bader_charge_e": -2.36, "segregation_on_the_coarser_mesh_eV": -0.746}}, {"height_ang": 3.26, "segregation_energy_eV": {"r2SCAN": -0.36, "PBEsol": -0.34, "RPBE": -0.317}, "r2SCAN": {"without_the_guest": {"neighbours_ang": "2 Al at 2.539, 4 Al at 2.580, 2 Al at 2.648, 1 Rh at 2.924, 1 Rh at 2.955, 1 Rh at 2.972, 2 Rh at 2.979, 1 Rh at 3.028", "bader_charge_e": -2.08}, "neighbours_ang": "2 Al at 2.585, 3 Al at 2.616, 1 Al at 2.620, 2 Al at 2.686, 1 Rh at 2.903, 1 Rh at 2.944, 3 Rh at 2.971, 1 Rh at 3.015", "move_off_the_site_ang": 0.01, "bader_charge_e": -2.34, "segregation_on_the_coarser_mesh_eV": -0.362}}, {"height_ang": 5.34, "segregation_energy_eV": {"r2SCAN": -0.154}, "r2SCAN": {"without_the_guest": {"neighbours_ang": "2 Al at 2.559, 4 Al at 2.580, 2 Al at 2.621, 1 Rh at 2.955, 2 Rh at 2.971, 3 Rh at 2.978", "bader_charge_e": -2.09}, "neighbours_ang": "2 Al at 2.604, 4 Al at 2.616, 2 Al at 2.657, 1 Rh at 2.936, 2 Rh at 2.960, 2 Rh at 2.968, 1 Rh at 2.971", "move_off_the_site_ang": 0.01, "bader_charge_e": -2.35, "segregation_on_the_coarser_mesh_eV": -0.154}}, {"height_ang": 9.54, "segregation_energy_eV": {"r2SCAN": -0.012}, "r2SCAN": {"without_the_guest": {"neighbours_ang": "6 Al at 2.579, 2 Al at 2.587, 3 Rh at 2.974, 3 Rh at 2.979", "bader_charge_e": -2.13}, "neighbours_ang": "6 Al at 2.615, 2 Al at 2.622, 2 Rh at 2.963, 4 Rh at 2.970", "move_off_the_site_ang": 0.0, "bader_charge_e": -2.4, "segregation_on_the_coarser_mesh_eV": -0.011}}, {"height_ang": 11.64, "role": "the reference", "stands_at_eV": 0.0, "r2SCAN": {"without_the_guest": {"neighbours_ang": "8 Al at 2.580, 6 Rh at 2.978", "bader_charge_e": -2.14}, "neighbours_ang": "8 Al at 2.616, 6 Rh at 2.969", "move_off_the_site_ang": 0.0, "bader_charge_e": -2.41}}], "relaxation_volume_at_the_reference_from_the_cell's_pressure_r2SCAN_ang3": 2.2, "clean_fault_r2SCAN": {"energy_mJ_per_m2": 744, "expansion_along_the_normal_ang": 0.2, "volume_for_each_site_ang3": 13.33}, "perfect_crystal_r2SCAN": {"space_group": "Pm-3m (221)", "unstrained_cell_to_which_the_indices_refer": {"a_ang": 2.979, "b_ang": 2.979, "c_ang": 2.979, "alpha": 90.0, "beta": 90.0, "gamma": 90.0}, "bulk_modulus_at_fixed_shape_and_sites_GPa": 213}, "structures_r2SCAN": {"about": "The atoms are those nearest the guest, in Å from it, with z along the fault's normal.", "cell_ang": [[0.0, 8.425, 0.0], [-8.936, 0.0, 0.0], [-1.489, 0.828, 23.366]], "at_a_height_of_1.15_ang": ["Pt 0.000 0.000 0.000", "Al -1.506 -0.076 2.077", "Al 1.509 -0.076 2.077", "Al 0.000 1.124 -2.326", "Al -1.513 2.117 -0.070", "Al 1.519 2.117 -0.070", "Al -1.506 -2.149 -0.074", "Al 1.511 -2.149 -0.074", "Rh 0.003 2.025 2.110", "Rh 2.970 0.000 0.023", "Rh -2.970 0.000 0.023", "Rh -1.487 -1.009 -2.373", "Rh 1.492 -1.009 -2.373", "Rh 0.003 -2.171 2.112", "Al 0.000 -3.105 -2.294", "Al 2.984 1.111 -2.295", "Al -2.984 1.111 -2.295", "Rh -2.975 2.032 2.122", "Rh 2.981 2.032 2.122", "Rh 0.003 -0.087 4.205", "Rh 0.001 4.212 0.018", "Rh -1.487 3.199 -2.374", "Rh 1.492 3.200 -2.374", "Rh -2.976 -2.180 2.121", "Rh 2.982 -2.180 2.121", "Al 0.001 -0.940 -4.408"], "at_the_reference": ["Pt 0.000 0.000 0.000", "Al -1.511 2.133 0.000", "Al -1.511 -2.133 0.000", "Al 1.511 2.133 0.000", "Al 1.511 -2.133 0.000", "Al -1.510 0.000 2.139", "Al -1.510 0.001 -2.139", "Al 1.510 -0.001 2.139", "Al 1.510 0.000 -2.139", "Rh 0.000 2.100 -2.098", "Rh 0.000 -2.100 -2.097", "Rh 0.000 2.100 2.097", "Rh 0.000 -2.100 2.098", "Rh 2.971 0.000 0.000", "Rh -2.971 0.000 0.000", "Rh 0.000 0.001 -4.204", "Rh 0.000 -0.001 4.204", "Rh 2.979 2.105 2.105", "Rh -2.979 2.105 -2.105", "Rh 2.979 -2.105 2.105", "Rh -2.979 -2.105 -2.105", "Rh -2.979 2.105 2.105", "Rh -2.979 -2.105 2.105", "Rh 2.979 2.105 -2.105", "Rh 2.979 -2.105 -2.105", "Rh 0.000 4.213 0.000"]}, "run_times": ["r²SCAN relaxation of the perfect crystal, in the DFT code (2 atoms): 13 s on 8 vCPUs (AMD EPYC).", "a search of a boundary's structures on the learned potential PET-MAD (22 atoms): 45 s on 16 vCPUs (AMD EPYC).", "r²SCAN relaxation of a fault, with single points of it and of the perfect crystal, in the DFT code (22 atoms): 514 s on 16 vCPUs (AMD EPYC).", "a search of a guest's sites and forms on the learned potential PET-MAD (132 atoms): 56 s on 16 vCPUs (AMD EPYC).", "r²SCAN runs of the wide cell without a guest, in the DFT code, 2 runs (132 atoms): 329 to 662 s each on 16 vCPUs (AMD EPYC, AMD EPYC 9R45).", "r²SCAN relaxation and single point of a guest at one site, in the DFT code, 4 runs (132 atoms): 891 to 1,511 s each on 32 vCPUs (AMD EPYC 9755, Intel Xeon).", "r²SCAN relaxation and single point of a guest at one site, in the DFT code (132 atoms): 1,505 s on 16 vCPUs (Intel Xeon).", "PBEsol search for the perfect crystal's volume, in the DFT code (2 atoms): 5 s on 8 vCPUs (AMD EPYC).", "PBEsol single points on r²SCAN's structures, in the DFT code, 3 runs (132 atoms): 432 to 584 s each on 16 vCPUs (Intel Xeon, Intel Xeon 6975P-C).", "RPBE search for the perfect crystal's volume, in the DFT code (2 atoms): 7 s on 8 vCPUs (AMD EPYC).", "RPBE single points on r²SCAN's structures, in the DFT code, 3 runs (132 atoms): 554 to 989 s each on 16 vCPUs (AMD EPYC 9755, Intel Xeon, Intel Xeon 6975P-C)."]}